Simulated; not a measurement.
{"title": "Electromigration barriers: the Zr antisite with a vacancy in ZrAl", "crystal": {"formula": "ZrAl", "structure": "CrB type", "space group": "Cmcm (63)", "r²SCAN conventional cell's edges in Å, and its angles": [3.369, 10.904, 4.275, 90.0, 90.0, 90.0]}, "method": "Plane-wave PAW DFT in our DFT code, in a periodic cell of 96 sites, at the perfect crystal's lattice at 0 K, with no spin–orbit coupling or zero-point energy. The learned potential PET-MAD proposed the starting structures, and gives none of the values. Structures and vibrations are r²SCAN's, without spin, with 0.25 eV of Gaussian smearing and k-points about 0.24 Å⁻¹ apart. Energies are single points on an interpolated mesh that is three times as fine, extrapolated from 0.15 eV of smearing to none, each with a search for lower electronic and magnetic states at 0.37 Å⁻¹. PBEsol and RPBE take those structures, scaled to their own volumes of the crystal. The smooth cutoff's middle is 360 eV in r²SCAN and 360 eV in the others. Each energy is corrected to zero pressure, by r²SCAN's stress and bulk modulus. The vibrations of form 2 and the saddle of hop 7 were run separately, in 16 minutes on an H100, and aren't among its listed runs.", "lab_check": "This method missed its lab check. The main method differed from the measured values of 12 energies of vacancies' formation and migration by 12% on average; 5 elements' activation energies of self-diffusion by 3% on average; 5 elements' diffusion coefficients at high temperatures by a factor of 6.9 on average (all too low); 7 tracers' activation energies in compounds by 27% on average (5 too high); and 4 tracers' diffusion coefficients in compounds by a factor of 110 on average (all too low). Those are in Al, Co, Cu, Mo, MoSi2, Ni2Si, Ni3Al, NiAl, TiAl and W, and we found no firm value for Ru, Rh or Ir. Only the compounds' tracers were outside our limits. Compounds were taken as exactly stoichiometric, though a slight excess of one element can move their energies by more than these misses.", "our_tests": "In r²SCAN, in five or six crystals of high symmetry, cells of over twice the size moved 24 single defects' formation energies by 2% on average (0.13 eV at most), and 10 vacancies' barriers by 2% (0.08 eV). One of those cells' 9 searches for an interstitial missed its lowest form, by 0.2 eV. Denser k-points moved such energies by under 1% on average, and prefactors by up to threefold. A second search, on another potential, repeated 20 of 20 defects' barriers, and VASP's single points differed on 13 by under 1% on average (0.04 eV at most). A search can still miss a lower form or route. ", "about": "As this defect travels it carries 2 Al atoms the other way and 1 Zr atom with it. A migration barrier is the highest saddle of the lowest route found on which the defect advances without end, over the lowest form that has the same atoms, which needn't lie on that route. How much it carries depends on its number too, so the activation energy adds its formation energy, with atoms taken from or given to the bulk. That is an effective energy at 300 °C, with the chemical potentials that the bulk's single defects set at the exact composition. Rates are from classical harmonic transition-state theory, with the forms in equilibrium with each other, and are poor for barriers under about 0.15 eV. All methods use r²SCAN's vibrations of all the free atoms, in which any mode under 1.0 THz counts as that, but for a saddle's unstable one. Diffusion is that of a walk on the listed hops. A hop with no prefactor of its own takes that of r²SCAN's limiting one, and a form with no vibrations of its own takes the entropy of r²SCAN's lowest. The walk's count of parallel paths can be threefold off. The temperatures stand for a working chip, an accelerated test and the hottest step in making its wiring, at zero pressure. The current's force isn't calculated here. Lengths are in Å, volumes in Å³, charges in e and moments in μB. Bader charges are rough, and are left out where the program found their basins unstable.", "search": {"about": "The potential tried hops of near atoms of either element into an empty site, and of two in a chain where one alone fell back. The defect had to stay within about 5 Å across, with at most three further misplaced atoms or empty sites. It sought no saddle over 7 eV. r²SCAN screened the likely hops by single points, and refined the lowest routes by climbing-image elastic bands.", "on the potential": {"forms": 228, "elastic bands": 538}, "in r²SCAN": {"single points": 36, "relaxations": 13, "elastic bands": 14}}, "effective formation energy of its lowest form, eV": {"r²SCAN": 3.19, "PBEsol": 2.94, "RPBE": 2.86, "spread": "0.33 eV, or 11% of their mean size"}, "binding energy of form 1 against its parts far apart (Al vacancy and Zr on Al's site), in eV, positive if bound": {"r²SCAN": 0.34, "PBEsol": 0.39, "RPBE": 0.34}, "supercell": [[-10.1082, 0.0, 8.5506], [-10.1082, 0.0, -8.5506], [0.0, -10.9038, 8.5506]], "perfect crystal, in r²SCAN": {"Al": {}, "Zr": {}}, "forms, with energies over each method's lowest": [{"form": 1, "energy, eV": {"r²SCAN": 0.0, "PBEsol": 0.0, "RPBE": 0.0}, "in r²SCAN": {"parts": [{"part": "Al vacancy", "neighbours": {"Zr": "1 at 2.07, 2 at 2.78, 1 at 2.94, 2 at 2.96, 2 at 3.21", "Al": "1 at 2.51, 2 at 3.45"}, "neighbours in the perfect cell": {"Al": "2 at 2.64, 2 at 3.37", "Zr": "4 at 2.89, 1 at 2.94, 2 at 3.02"}}, {"part": "Zr on Al's site", "neighbours": {"Zr": "2 at 2.85, 2 at 2.98, 1 at 3.18, 2 at 3.25", "Al": "1 at 2.89, 2 at 3.42"}}], "the parts' distances from each other, from an antisite's lattice site": [2.64], "structure": {"elements, in order": "Al46Zr49", "positions": [[-15.1558, -10.1201, 11.7475], [-15.1603, -0.7887, 1.0843], [-13.3952, -4.6883, 7.472], [-13.4749, -6.2045, 5.3744], [-11.7755, -10.133, 7.4785], [-11.8113, -0.7766, -3.2045], [-11.783, -10.1271, 11.7627], [-11.7855, -0.776, 1.0651], [-1.7022, -10.1332, 7.4785], [-11.7745, -0.7767, 5.3461], [-10.0593, -4.6666, 3.1798], [-10.1791, -6.2159, 1.0833], [-10.0799, -4.6821, 7.4876], [-10.0486, -6.2296, 5.3291], [-10.1323, -4.6772, 11.7636], [-10.0645, -6.237, 9.6498], [-8.4132, -10.1208, 7.4822], [-8.4238, -0.7444, -3.2133], [-8.3964, -10.1271, 11.7645], [-8.3938, -0.7833, 1.0591], [-18.5441, -10.179, 7.4931], [-8.4079, -0.7812, 5.3372], [-6.7388, -4.692, 3.14], [-6.7388, -6.2058, 0.9181], [-6.7389, -4.6804, 7.4897], [-6.7388, -6.2263, 5.3186], [-16.847, -4.6706, 3.279], [-6.7388, -6.2124, 9.6534], [-5.0642, -10.1208, 7.4823], [-5.0537, -0.7443, -3.2134], [-5.0812, -10.127, 11.7645], [-5.0836, -0.7833, 1.0592], [-15.15, -10.1788, 7.493], [-15.1779, -0.7812, -3.2133], [-3.4181, -4.6665, 3.1799], [-13.4066, -6.2157, 9.634], [-13.5056, -4.6821, -1.063], [-3.4288, -6.2296, 5.3291], [-13.4533, -4.6771, 3.2129], [-13.5211, -6.2369, 1.0991], [-11.8028, -10.127, 3.2122], [-1.6923, -0.776, 1.0652], [-10.1902, -4.6884, -1.0786], [-10.1107, -6.2049, -3.1762], [-8.4299, -10.1202, 3.197], [-18.5337, -0.7888, 1.0843], [-6.7386, -1.7385, -1.1081], [-16.847, -9.1214, 5.401], [-5.0795, -7.1853, 3.1457], [-15.1735, -3.7123, 1.0929], [-3.3862, -1.749, -1.0756], [-13.4848, -9.1539, 5.3496], [-11.7427, -7.1986, 7.4815], [-11.8374, -3.7151, -3.23], [-11.7881, -7.1917, 11.7835], [-11.8101, -3.7014, 1.081], [-11.8431, -7.1988, -1.0691], [-11.7483, -3.7152, 5.3205], [-10.0912, -1.7291, 3.1935], [-10.1273, -9.1726, 1.0653], [-10.0944, -1.748, 7.4835], [-10.1037, -9.163, 5.3388], [-10.1191, -1.7408, -5.3374], [-10.0938, -9.1732, 9.6292], [-8.3951, -7.1925, 7.4887], [-8.5132, -3.6381, -3.2033], [-8.3671, -7.1502, 11.8546], [-8.3954, -3.7508, 0.9691], [-8.6004, -7.2904, -0.9804], [-8.396, -3.7148, 5.3282], [-6.7387, -1.7752, 3.1903], [-16.8471, -9.1822, 9.6145], [-16.847, -1.7515, -1.0543], [-6.7387, -9.159, 5.3284], [-16.8469, -1.7313, 3.2176], [-6.7388, -9.1386, 9.622], [-5.0825, -7.1925, 7.4886], [-15.0723, -3.6381, 5.3473], [-15.2182, -7.1501, 3.3038], [-5.0819, -3.7508, 0.9691], [-14.9852, -7.29, 7.5701], [-5.0815, -3.7149, 5.3283], [-3.3864, -1.7291, 3.1937], [-13.4586, -9.1725, 9.6158], [-13.4915, -1.7479, -1.0672], [-3.3739, -9.1631, 5.3387], [-13.4667, -1.7408, 3.213], [-3.3838, -9.1731, 9.6293], [-11.7976, -7.1915, 3.2328], [-11.7754, -3.7014, 9.6318], [-10.0914, -1.7489, -1.0755], [-10.1009, -9.1541, 13.9002], [-8.3981, -7.1854, 3.1456], [-8.4122, -3.7124, 9.6437], [-6.739, -5.9715, -2.6887]]}}}, {"form": 2, "energy, eV": {"r²SCAN": 0.18, "PBEsol": 0.25, "RPBE": 0.19}, "in r²SCAN": {"parts": ["Al vacancy", "Zr on Al's site"], "the parts' distances from each other, from an antisite's lattice site": [4.28], "its vibrations' entropy over form 1's, with thermal expansion, in k": -0.9, "its share of these defects at 300 °C": 0.02}}, {"form": 3, "energy, eV": {"r²SCAN": 0.21, "PBEsol": 0.17, "RPBE": 0.24}, "in r²SCAN": {"parts": ["Al vacancy", "Al vacancy", {"part": "Zr interstitial", "neighbours": {"Zr": "2 at 2.69, 1 at 2.78, 2 at 3.28", "Al": "4 at 3.03"}}], "the parts' distances from each other": [3.37, 1.69, 1.68]}}, {"form": 4, "energy, eV": {"r²SCAN": 0.22, "PBEsol": 0.26, "RPBE": 0.2}, "in r²SCAN": {"parts": ["Al vacancy", "Zr on Al's site"], "the parts' distances from each other, from an antisite's lattice site": [4.76]}}, {"form": 5, "energy, eV": {"r²SCAN": 0.28, "PBEsol": 0.34, "RPBE": 0.28}, "in r²SCAN": {"parts": ["Al vacancy", "Zr on Al's site"], "the parts' distances from each other, from an antisite's lattice site": [5.71]}}, {"form": 6, "energy, eV": {"r²SCAN": 0.29, "PBEsol": 0.35, "RPBE": 0.28}, "in r²SCAN": {"parts": ["Al vacancy", "Zr on Al's site"], "the parts' distances from each other, from an antisite's lattice site": [4.28]}}, {"form": 7, "energy, eV": {"r²SCAN": 0.32, "PBEsol": 0.36, "RPBE": 0.31}, "in r²SCAN": {"parts": ["Al vacancy", "Zr on Al's site"], "the parts' distances from each other, from an antisite's lattice site": [5.71]}}, {"form": 8, "energy, eV": {"r²SCAN": 0.92, "PBEsol": 0.84, "RPBE": 0.81}, "in r²SCAN": {"parts": ["Zr vacancy", "Zr on Al's site", "Zr on Al's site"], "the parts' distances from each other, from an antisite's lattice site": [2.89, 2.89, 4.28], "other atoms far off any site, with that distance": [["Zr", 0.89], ["Zr", 0.89]]}}, {"form": 9, "energy, eV": {"r²SCAN": 1.65, "PBEsol": 1.41, "RPBE": 1.47}, "in r²SCAN": {"parts": ["Al vacancy", "Al on Zr's site", "Zr on Al's site", "Zr on Al's site"], "the parts' distances from each other, from an antisite's lattice site": [2.94, 5.71, 4.76, 3.02, 2.89, 2.64]}}, {"form": 10, "energy, eV": {"r²SCAN": 1.72, "PBEsol": 1.54, "RPBE": 1.54}, "in r²SCAN": {"parts": ["Al vacancy", "Al on Zr's site", "Zr on Al's site", "Zr on Al's site"], "the parts' distances from each other, from an antisite's lattice site": [3.02, 2.64, 5.71, 2.89, 2.94, 4.76], "other atoms far off any site, with that distance": [["Al", 0.83], ["Zr", 0.72]]}}], "hops, with energies likewise": [{"hop": 1, "from form": 1, "to form": 1, "moves": ["Zr goes 1.51 Å"], "saddle, eV": {"r²SCAN": 0.12, "PBEsol": 0.14, "RPBE": 0.15}}, {"hop": 2, "from form": 6, "to form": 8, "moves": ["Zr goes 1.86 Å, from Zr's site to off the sites"], "saddle, eV": {"r²SCAN": 0.97, "PBEsol": 0.87, "RPBE": 0.84}, "r²SCAN Vineyard prefactor from form 1, THz": 1.7}, {"hop": 3, "from form": 6, "to form": 1, "moves": ["Al goes 2.42 Å, from Al's site to Al's site"], "saddle, eV": {"r²SCAN": 0.96, "PBEsol": 0.87, "RPBE": 0.83}, "r²SCAN Vineyard prefactor from form 1, THz": 2.3}, {"hop": 4, "from form": 4, "to form": 4, "moves": ["Zr goes 2.77 Å along about ⟨010⟩, from Zr's site to Al's site", "Zr goes 2.61 Å, from Al's site to Zr's site"], "saddle, eV": {"r²SCAN": 1.04, "PBEsol": 0.91, "RPBE": 0.9}}, {"hop": 5, "from form": 7, "to form": 5, "moves": ["Zr goes 2.88 Å along about ⟨2-10⟩, from Al's site to Zr's site", "Zr goes 2.79 Å along about ⟨010⟩, from Zr's site to Al's site"], "saddle, eV": {"r²SCAN": 1.32, "PBEsol": 1.21, "RPBE": 1.18}}, {"hop": 6, "from form": 5, "to form": 4, "moves": ["Al goes 2.65 Å, from Al's site to Al's site"], "saddle, eV": {"r²SCAN": 1.49, "PBEsol": 1.36, "RPBE": 1.3}}, {"hop": 7, "from form": 2, "to form": 2, "moves": ["Zr goes 3.05 Å along about ⟨2-10⟩, from Al's site to Zr's site", "Zr goes 2.71 Å, from Zr's site to Al's site"], "saddle, eV": {"r²SCAN": 1.66, "PBEsol": 1.59, "RPBE": 1.5}, "r²SCAN Vineyard prefactor from form 1, THz": 0.48}, {"hop": 8, "from form": 1, "to form": 2, "moves": ["Al goes 3.6 Å along about ⟨100⟩, from Al's site to Al's site"], "saddle, eV": {"r²SCAN": 1.84, "PBEsol": 1.67, "RPBE": 1.62}, "r²SCAN Vineyard prefactor from form 1, THz": 9.3}, {"hop": 9, "from form": 10, "to form": 7, "moves": ["Al goes 3.65 Å, from Zr's site to Al's site", "Zr goes 2.71 Å along about ⟨010⟩, from Al's site to Zr's site", "Zr goes 2.26 Å, from Al's site to Al's site"], "saddle, eV": {"r²SCAN": 2.1, "PBEsol": 1.76, "RPBE": 1.81}}, {"hop": 10, "from form": 1, "to form": 9, "moves": ["Zr goes 2.69 Å, from Zr's site to Al's site", "Al goes 2.69 Å along about ⟨010⟩, from Al's site to Zr's site"], "saddle, eV": {"r²SCAN": 2.19, "PBEsol": 1.87, "RPBE": 1.9}}, {"hop": 11, "from form": 10, "to form": 9, "moves": ["Zr goes 2.79 Å along about ⟨121⟩, from Zr's site to Al's site", "Zr goes 2.57 Å, from Al's site to Zr's site", "Zr goes 2.2 Å, from Al's site to Al's site"], "saddle, eV": {"r²SCAN": 2.41, "PBEsol": 2.07, "RPBE": 2.12}, "r²SCAN Vineyard prefactor from form 1, THz": 6.0}], "directions": {"along a": {"the hops in one period of r²SCAN's route, each in some orientation and sense": [8, 7, 8, 1], "limiting hop": {"r²SCAN": 8, "PBEsol": 8, "RPBE": 8}, "migration barrier, eV": {"r²SCAN": 1.84, "PBEsol": 1.67, "RPBE": 1.62, "spread": "0.22 eV, or 13% of their mean size"}, "activation energy, with its formation, eV": {"r²SCAN": 5.04, "PBEsol": 4.61, "RPBE": 4.48, "spread": "0.55 eV, or 12% of their mean size"}, "r²SCAN migration volume": 5.1, "rates": {"r²SCAN unstable mode, i THz": 3.9, "r²SCAN Vineyard prefactor from form 1, in the fixed cell, THz": 9.3, "prefactor with thermal expansion, as used, THz": 28.0, "log10 of the passages over one such saddle each way, per second, over the number of defects in the lowest form": {"100 °C": {"r²SCAN": -11.4, "PBEsol": -9.1, "RPBE": -8.4, "spread": 3.0}, "300 °C": {"r²SCAN": -2.7, "PBEsol": -1.2, "RPBE": -0.8, "spread": 1.9}, "400 °C": {"r²SCAN": -0.3, "PBEsol": 1.0, "RPBE": 1.3, "spread": 1.6}}}, "log10 of the defect's own diffusion coefficient at 300 °C, in cm²/s": {"r²SCAN": -18.1, "PBEsol": -16.9, "RPBE": -16.3}, "limiting saddle, in r²SCAN": {"moving atoms": [{"element": "Al", "off the straight line": 0.14, "neighbours": {"Zr": "1 at 2.68, 1 at 2.74, 1 at 2.89, 1 at 2.92, 1 at 3.05, 1 at 3.29", "Al": "1 at 2.88, 2 at 3.13"}}], "structure": {"elements, in order": "Al46Zr49", "positions": [[-15.1716, -10.1236, 11.7451], [-15.1363, -0.7825, 1.0649], [-13.4746, -4.7045, 7.4783], [-13.5023, -6.2129, 5.3556], [-11.7706, -10.1473, 7.4771], [-11.7863, -0.7863, -3.2075], [-11.7707, -10.1296, 11.7717], [-11.7619, -0.7925, 1.0698], [-1.6812, -10.1138, 7.4707], [-11.775, -0.7619, 5.3567], [-10.2522, -4.7165, 3.249], [-10.0359, -6.1219, 1.0169], [-10.0791, -4.6963, 7.487], [-10.1078, -6.2478, 5.3536], [-10.259, -4.6994, 11.7188], [-10.1069, -6.2463, 9.6257], [-8.4197, -10.1473, 7.4771], [-8.428, -0.7323, -3.2365], [-8.4243, -10.1044, 11.7797], [-8.4064, -0.725, 1.0876], [-18.5764, -10.2261, 7.4963], [-8.4595, -0.7944, 5.3452], [-6.6261, -4.714, 3.2339], [-6.8672, -6.1333, 0.9431], [-6.7608, -4.6679, 7.4822], [-6.703, -6.2324, 5.3464], [-16.7318, -4.695, 3.1646], [-6.7365, -6.2221, 9.6093], [-5.1115, -10.1582, 7.4779], [-5.1029, -0.7747, -3.2096], [-5.0602, -10.144, 11.7493], [-5.1134, -0.8146, 1.0519], [-15.1116, -10.171, 7.5006], [-15.1197, -0.7776, -3.1931], [-3.3887, -4.6662, 3.1975], [-13.4033, -6.2165, 9.6426], [-13.4925, -4.7105, -1.0759], [-3.4206, -6.2425, 5.3403], [-13.3996, -4.6618, 3.1812], [-13.4725, -6.2326, 1.0589], [-11.8191, -10.1313, 3.2066], [-1.7114, -0.7621, 1.051], [-8.2527, -4.5392, -1.0119], [-10.0202, -6.0659, -3.0954], [-8.4328, -10.1037, 3.1805], [-18.5478, -0.7944, 1.0783], [-6.8229, -1.8455, -1.0959], [-16.8396, -9.2135, 5.3955], [-5.0737, -7.1936, 3.1349], [-15.13, -3.7018, 1.037], [-3.3963, -1.7551, -1.0864], [-13.503, -9.132, 5.3429], [-11.7852, -7.2054, 7.479], [-11.81, -3.7185, -3.1932], [-11.7831, -7.199, 11.811], [-11.7422, -3.7257, 0.9885], [-11.7945, -7.1817, -1.0721], [-11.8022, -3.7062, 5.4023], [-10.123, -1.7498, 3.2202], [-10.137, -9.1423, 1.0696], [-10.1169, -1.7735, 7.4956], [-10.1022, -9.1711, 5.3336], [-10.1446, -1.741, -5.3709], [-10.0991, -9.1655, 9.625], [-8.4062, -7.2003, 7.474], [-8.4583, -3.5784, -3.5687], [-8.3874, -7.1206, 11.8051], [-8.4436, -3.5754, 1.4764], [-8.5316, -7.4194, -1.0173], [-8.4274, -3.7451, 5.2984], [-6.7245, -1.7464, 3.2542], [-16.8528, -9.1692, 9.5986], [-16.8547, -1.7359, -1.0713], [-6.7547, -9.1521, 5.3225], [-16.8333, -1.7319, 3.1687], [-6.7487, -9.1415, 9.6221], [-5.0788, -7.2135, 7.4949], [-15.1162, -3.6744, 5.3256], [-15.1605, -7.1826, 3.2071], [-5.123, -3.7594, 0.9961], [-15.0411, -7.2606, 7.602], [-5.0363, -3.6962, 5.3776], [-3.3797, -1.742, 3.1888], [-13.4507, -9.1646, 9.6302], [-13.43, -1.7856, -1.0593], [-3.392, -9.1776, 5.3466], [-13.4767, -1.7351, 3.2212], [-3.3909, -9.1743, 9.5973], [-11.8042, -7.212, 3.198], [-11.8118, -3.688, 9.5701], [-10.0547, -1.7912, -1.0739], [-10.0903, -9.0879, 13.9034], [-8.4138, -7.158, 3.2141], [-8.4356, -3.7334, 9.6622], [-6.7105, -6.1232, -2.9153]]}}}, "along b": {"the hops in one period of r²SCAN's route, each in some orientation and sense": [11, 10, 1, 10, 11, 9, 5, 6, 4, 6, 5, 9], "limiting hop": {"r²SCAN": 11, "PBEsol": 11, "RPBE": 11}, "migration barrier, eV": {"r²SCAN": 2.41, "PBEsol": 2.07, "RPBE": 2.12, "spread": "0.34 eV, or 16% of their mean size"}, "activation energy, with its formation, eV": {"r²SCAN": 5.61, "PBEsol": 5.01, "RPBE": 4.99, "spread": "0.62 eV, or 12% of their mean size"}, "r²SCAN migration volume": 2.7, "rates": {"r²SCAN unstable mode, i THz": 1.4, "r²SCAN Vineyard prefactor from form 1, in the fixed cell, THz": 6.0, "prefactor with thermal expansion, as used, THz": 11.0, "log10 of the passages over one such saddle each way, per second, over the number of defects in the lowest form": {"100 °C": {"r²SCAN": -19.6, "PBEsol": -14.9, "RPBE": -15.6, "spread": 4.7}, "300 °C": {"r²SCAN": -8.2, "PBEsol": -5.2, "RPBE": -5.6, "spread": 3.0}, "400 °C": {"r²SCAN": -5.0, "PBEsol": -2.5, "RPBE": -2.9, "spread": 2.5}}}, "log10 of the defect's own diffusion coefficient at 300 °C, in cm²/s": {"r²SCAN": -23.0, "PBEsol": -20.0, "RPBE": -20.5}, "limiting saddle, in r²SCAN": {"moving atoms": [{"element": "Zr", "off the straight line": 0.04, "neighbours": {"Zr": "2 at 2.87, 1 at 2.94, 1 at 3.06, 1 at 3.33, 1 at 3.41, 1 at 3.48", "Al": "1 at 2.94, 1 at 2.98, 1 at 3.06, 1 at 3.39"}}, {"element": "Zr", "off the straight line": 0.21, "neighbours": {"Al": "1 at 2.75, 1 at 2.80, 1 at 2.86, 1 at 3.32, 1 at 3.39", "Zr": "1 at 2.96, 1 at 3.11, 1 at 3.20, 1 at 3.33"}}, {"element": "Zr", "off the straight line": 0.02, "neighbours": {"Al": "1 at 2.80, 1 at 3.13, 1 at 3.19, 1 at 3.38", "Zr": "1 at 2.86, 3 at 2.95 to 2.97, 2 at 3.00, 1 at 3.18"}}], "structure": {"elements, in order": "Al46Zr49", "positions": [[-16.7133, -6.375, 5.3098], [-15.0738, -10.1297, 11.6866], [-15.0669, -0.7773, 1.0141], [-13.392, -4.6748, 7.469], [-13.4825, -6.2482, 5.3423], [-11.6934, -10.1728, 7.4669], [-11.6314, -0.8225, -3.2128], [-11.8486, -10.1068, 11.7741], [-11.9093, -0.7709, 1.0998], [-1.6442, -10.1404, 7.4608], [-11.7476, -0.7737, 5.3468], [-10.1345, -4.6878, 3.1871], [-10.1619, -6.2595, 1.0604], [-10.1907, -4.6932, 7.4601], [-10.1191, -6.2195, 5.3025], [-9.8955, -4.6437, 11.8096], [-10.1173, -6.2172, 9.6377], [-6.6121, -12.7307, 7.8174], [-8.4398, -10.1631, 11.7936], [-8.3632, -0.7619, 1.1512], [-18.5388, -10.1442, 7.4628], [-8.4657, -0.8131, 5.3454], [-6.7283, -4.6713, 3.1593], [-6.8028, -6.1405, 0.9626], [-6.6504, -4.6797, 7.4668], [-6.7103, -6.1914, 5.2956], [-17.1214, -4.6098, 3.3613], [-6.7634, -6.1776, 9.6499], [-5.1899, -10.1686, 7.4785], [-5.23, -0.772, -3.1994], [-4.9885, -10.1363, 11.7742], [-4.9833, -0.7957, 1.1108], [-15.1696, -10.116, 7.4641], [-15.1543, -0.7555, -3.2038], [-3.4421, -4.673, 3.1809], [-13.4106, -6.2106, 9.5964], [-13.5635, -4.675, -1.0752], [-3.4711, -6.2479, 5.3246], [-13.4677, -4.7142, 3.2097], [-13.5013, -6.2362, 1.0454], [-11.8436, -10.156, 3.1649], [-1.7598, -0.7807, 1.0165], [-10.2693, -4.7302, -1.0153], [-10.0205, -6.1801, -3.1682], [-8.4235, -10.2024, 3.1818], [-18.5126, -0.769, 1.0149], [-8.3152, 0.842, -1.1413], [-16.8583, -9.2346, 5.3209], [-5.0819, -7.1926, 3.1033], [-15.2268, -3.7254, 1.1635], [-3.4298, -1.7237, -1.1196], [-13.4246, -9.2039, 5.3743], [-11.7262, -7.2723, 7.4481], [-11.7678, -3.7078, -3.2367], [-11.7563, -7.1366, 11.8099], [-11.8437, -3.6909, 1.0864], [-11.8453, -7.2145, -1.1193], [-11.796, -3.6914, 5.3049], [-10.1252, -1.7489, 3.1735], [-10.1146, -9.1944, 1.0589], [-10.1012, -1.7653, 7.4942], [-10.1212, -9.1746, 5.2239], [-10.1431, -1.7327, -5.4853], [-10.1098, -9.2005, 9.6645], [-8.4153, -7.0629, 7.4647], [-8.2607, -1.2059, -3.1364], [-8.4205, -7.2572, 11.762], [-8.4391, -3.7218, 1.0821], [-8.4239, -7.2269, -1.0734], [-8.4162, -3.7506, 5.3525], [-6.7187, -1.7486, 3.2605], [-16.8456, -9.1471, 9.6025], [-16.8385, -1.7401, -1.0959], [-6.6844, -9.094, 5.1499], [-16.7876, -1.7203, 3.0736], [-6.7252, -9.1317, 9.7258], [-5.1425, -7.2688, 7.4861], [-15.1715, -3.7056, 5.3306], [-15.1689, -7.2029, 3.1515], [-5.1251, -3.7526, 0.9466], [-15.1694, -7.146, 7.5098], [-5.0788, -3.6666, 5.3091], [-3.3335, -1.7629, 3.2556], [-13.4387, -9.1279, 9.5386], [-13.4454, -1.7385, -1.1424], [-3.4243, -9.2257, 5.3907], [-13.5205, -1.7642, 3.2881], [-3.4059, -9.1851, 9.5495], [-11.8067, -7.2334, 3.2039], [-11.7473, -3.7043, 9.6883], [-10.0872, -1.7896, -0.9071], [-10.1002, -9.1428, 13.889], [-8.4236, -7.1809, 3.1436], [-8.424, -3.7329, 9.4928], [-7.6541, -4.2326, -1.8818]]}}}, "along c": {"the hops in one period of r²SCAN's route, each in some orientation and sense": [2, 2, 3, 1, 3, 2, 2, 3, 1, 3], "limiting hop": {"r²SCAN": 2, "PBEsol": 3, "RPBE": 2}, "migration barrier, eV": {"r²SCAN": 0.97, "PBEsol": 0.87, "RPBE": 0.84, "spread": "0.13 eV, or 14% of their mean size"}, "activation energy, with its formation, eV": {"r²SCAN": 4.16, "PBEsol": 3.81, "RPBE": 3.7, "spread": "0.46 eV, or 12% of their mean size"}, "r²SCAN migration volume": 3.2, "rates": {"r²SCAN unstable mode, i THz": 1.2, "r²SCAN Vineyard prefactor from form 1, in the fixed cell, THz": 1.7, "prefactor with thermal expansion, as used, THz": 3.4, "prefactor in a method with another limiting hop or lowest form, from r²SCAN's vibrations of those, with thermal expansion, as used, THz": {"PBEsol": 4.6}, "log10 of the passages over one such saddle each way, per second, over the number of defects in the lowest form": {"100 °C": {"r²SCAN": -0.5, "PBEsol": 1.0, "RPBE": 1.2, "spread": 1.7}, "300 °C": {"r²SCAN": 4.0, "PBEsol": 5.0, "RPBE": 5.2, "spread": 1.2}, "400 °C": {"r²SCAN": 5.3, "PBEsol": 6.2, "RPBE": 6.3, "spread": 1.0}}}, "log10 of the defect's own diffusion coefficient at 300 °C, in cm²/s": {"r²SCAN": -12.0, "PBEsol": -11.1, "RPBE": -10.9}, "limiting saddle, in r²SCAN": {"moving atoms": [{"element": "Zr", "off the straight line": 0.09, "neighbours": {"Al": "1 at 2.82, 1 at 2.84, 1 at 3.29, 1 at 3.52", "Zr": "1 at 2.89, 1 at 3.03, 1 at 3.08, 1 at 3.25, 1 at 3.31, 1 at 3.44"}}], "structure": {"elements, in order": "Al46Zr49", "positions": [[-16.867, -6.187, 5.3545], [-15.1475, -10.1208, 11.7529], [-15.1613, -0.7666, 1.0576], [-13.5661, -4.709, 7.4943], [-13.4651, -6.2227, 5.3326], [-11.7433, -10.1476, 7.4895], [-11.8022, -0.7731, -3.2064], [-11.762, -10.1539, 11.7606], [-11.6852, -0.8013, 1.0693], [-1.6987, -10.1099, 7.4895], [-11.8355, -0.7636, 5.3617], [-10.3334, -4.6929, 3.2671], [-9.9834, -6.1343, 1.0746], [-10.0933, -4.6856, 7.4709], [-10.1507, -6.2441, 5.3506], [-10.1576, -4.6789, 11.7317], [-10.1128, -6.2227, 9.603], [-8.4443, -10.14, 7.4953], [-8.4064, -0.7539, -3.2328], [-8.4729, -10.1154, 11.7647], [-8.4271, -0.8718, 1.11], [-18.537, -10.138, 7.4871], [-8.4673, -0.743, 5.3785], [-6.5996, -6.383, 1.1256], [-6.7252, -4.6701, 7.4433], [-6.8228, -6.1724, 5.2736], [-16.8324, -4.6913, 3.1785], [-6.7194, -6.2401, 9.5967], [-5.0246, -10.1095, 7.4754], [-5.01, -0.7635, -3.2336], [-4.9878, -10.0994, 11.7766], [-5.0264, -0.7388, 1.0881], [-15.1439, -10.127, 7.4813], [-15.0563, -0.7817, -3.1775], [-3.2613, -4.7112, 3.2016], [-13.4893, -6.2597, 9.6271], [-13.6031, -4.6411, -1.124], [-3.3311, -6.2101, 5.3409], [-13.4994, -4.6641, 3.2037], [-13.564, -6.2027, 1.0427], [-11.799, -10.1311, 3.1989], [-1.6936, -0.7659, 1.064], [-10.085, -4.6766, -1.0867], [-10.13, -6.225, -3.2162], [-8.4254, -10.1378, 3.1956], [-18.5441, -0.7972, 1.0569], [-6.7104, -1.6243, -1.0962], [-16.8387, -9.1866, 5.3269], [-5.0429, -7.1692, 3.2758], [-15.1826, -3.6865, 1.067], [-3.4071, -1.7753, -1.0542], [-13.4437, -9.1385, 5.3692], [-11.8125, -7.1954, 7.4967], [-11.7842, -3.694, -3.1813], [-11.7799, -7.234, 11.7362], [-11.8347, -3.7207, 1.0166], [-11.7848, -7.1385, -1.0229], [-11.8709, -3.6914, 5.4269], [-10.0955, -1.7653, 3.2822], [-10.1006, -9.1429, 1.0687], [-10.1316, -1.7462, 7.4783], [-10.1089, -9.1751, 5.3286], [-10.1084, -1.7402, -5.3428], [-10.0991, -9.1528, 9.6258], [-8.4241, -7.1975, 7.4748], [-8.4357, -3.6991, -3.3075], [-8.4285, -7.1823, 11.7374], [-7.7396, -4.0919, 2.352], [-8.3997, -7.2394, -1.0871], [-8.4414, -3.6954, 5.3257], [-6.7067, -1.5698, 3.3138], [-16.848, -9.2313, 9.6219], [-16.8332, -1.7311, -1.0939], [-6.7391, -9.1518, 5.345], [-16.8349, -1.7353, 3.1761], [-6.7406, -9.1911, 9.6352], [-5.0817, -7.1896, 7.4127], [-15.2132, -3.7175, 5.3566], [-15.1663, -7.1853, 3.2253], [-4.9956, -3.725, 1.1298], [-15.1837, -7.1905, 7.4345], [-5.1791, -3.7495, 5.1461], [-3.3615, -1.7741, 3.1993], [-13.4509, -9.1906, 9.62], [-13.4455, -1.7399, -1.0265], [-3.3589, -9.1353, 5.3287], [-13.4602, -1.7426, 3.1637], [-3.3584, -9.1227, 9.6134], [-11.8166, -7.1951, 3.1458], [-11.8118, -3.7189, 9.5617], [-10.0375, -1.7841, -1.1145], [-10.1233, -9.1497, 13.9136], [-8.4411, -7.2131, 3.216], [-8.4123, -3.7278, 9.608], [-7.1054, -4.4718, -0.8131]]}}}}, "for reference, copper's vacancy, calculated alike": {"migration barrier, eV": {"r²SCAN": 0.81, "PBEsol": 0.82, "RPBE": 0.69}, "activation energy, with its formation, eV": {"r²SCAN": 1.96, "PBEsol": 2.07, "RPBE": 1.68}}, "doubts": ["Some of these results are doubtful; see the notes after them."], "notes_on_the_results": {"doubts": ["The potential's search left paths untried or unsettled that might be lower along b.", "The search found other magnetic states, lower by up to 0.07 eV in r²SCAN. Their energies are used, but their structures weren't relaxed again. r²SCAN tends to overstate metals' magnetism."]}, "run_times": ["r²SCAN relaxation of the crystal, and its stresses in each functional, in our DFT code (4 atoms): 116 s on 16 vCPUs (AMD EPYC).", "r²SCAN relaxation in our DFT code (96 atoms): 16 s on 16 vCPUs (AMD EPYC).", "r²SCAN single point, with a search for lower electronic states, in our DFT code (96 atoms): 245 s on 16 vCPUs (AMD EPYC).", "PBEsol single point, with a search for lower electronic states, in our DFT code (96 atoms): 162 s on 16 vCPUs (AMD EPYC).", "RPBE single point, with a search for lower electronic states, in our DFT code (96 atoms): 131 s on 16 vCPUs (AMD EPYC).", "r²SCAN vibrations in our DFT code, 7 runs (95 to 96 atoms): 10 to 458 s each on one H200.", "search for forms and paths on a learned potential (95 atoms): 4,503 s on 16 vCPUs (AMD EPYC).", "r²SCAN single points on proposed structures in our DFT code, 6 runs (95 atoms): 126 to 192 s each on 16 vCPUs (AMD EPYC).", "r²SCAN relaxation in our DFT code, 13 runs (95 atoms): 7 to 18 s each on one H200.", "r²SCAN climbing-image elastic band in our DFT code, 14 runs (95 atoms): 16 to 34 s each on one H200.", "r²SCAN single point, with a search for lower electronic states, in our DFT code, 21 runs (95 atoms): 17 to 43 s each on one H200.", "PBEsol single point, with a search for lower electronic states, in our DFT code, 21 runs (95 atoms): 12 to 24 s each on one H200.", "RPBE single point, with a search for lower electronic states, in our DFT code, 21 runs (95 atoms): 12 to 28 s each on one H200."]}